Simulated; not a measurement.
{"material": "C2/c Ta₂O₅(100) on P6₃/mmc WS₂(0001)", "family": "junctions of semiconductors and insulators", "design": {"substrate": "WS2", "film": "Ta2O5", "fit": 1}, "method": "One abrupt interface between two stoichiometric slabs in vacuum, at 0 K, with the film strained to the substrate. Indices are on the axes of each space group's standard setting. Each crystal was relaxed beforehand in r²SCAN+rVV10 in VASP. The learned potential PET-MAD ranked its faces and endings, and with D3 chose the arrangement, and but for magnetic metals and some other magnets set the film's thinning and inner displacements and each slab's far face, which DFT holds as they are. r²SCAN+rVV10 in our DFT code (PAW, 480 eV, dipole correction) relaxed up to 6 Å on each side of the interface, and the same atoms of each slab alone, for up to three pairs of endings. The values are those of the pair with the highest work of separation less the cost of its two cuts, which is the potential's less what the bare slabs gain in DFT. Band edges are those of the unstrained bulk crystals in HSE06, plus any spin–orbit shift from r²SCAN in VASP, lined up by the atoms' potentials in each slab's middle, and followed to the interface along any field there.", "check_against_measurements": {"summary": "The valence offsets were compared with published measurements on 103 pairs, whatever face was measured, and the conduction offsets on 40, many of them derived from measured gaps. They were 0.91 and 0.93 eV off (root mean square). Half of the valence offsets were within 0.38 eV, but 19 missed by over 1 eV, and the worst by 3.9 eV. Sorted afterwards, those with a face that is said to be made neutral by a partly filled plane, or with a warning of a field, did no better than predicting no change, and those with a gap of over 6 eV were about 1.2 eV off. The work and the dipole are unchecked. About a fifth of the library was added after this comparison: most of its magnets, ordered alloys and semimetals, every crystal of over 24 atoms, and those with Pr, Nd or a noble gas.", "properties": {"valence offset": {"bar": "missed, with a mean error in a change of 0.92 eV, against a bar of 0.35 and 1.76 for predicting no change", "least_change_taken_as_resolved": "0.95 eV"}, "conduction offset": {"bar": "missed, with a mean error in a change of 0.70 eV, against a bar of 0.35 and 1.42 for predicting no change", "least_change_taken_as_resolved": "0.95 eV"}}}, "known_limit": "Our DFT code often warns that a k-mesh, which is shifted off Γ, lacks the crystal's symmetry. For 107 bulk crystals with that warning, the HSE06 gaps were within 0.1 eV of VASP's. Its effect on the slabs is untested.", "warnings": ["This is the B form of Ta₂O₅, which is made under pressure, and not the form of usual films.", "Nothing tests how far the two crystals would react in time, or whether this interface could be grown. Other faces, endings or oxygen contents can give very different values."], "caution": "Some of these results are doubtful; see the notes after them.", "substrate": {"formula": "WS2", "space_group": "P6_3/mmc", "lattice_lengths_A": [3.167, 3.167, 12.419], "face": "(0001)", "cells_in_the_ending": 1, "outer_planes_before_relaxing": "S, W at 1.6 Å", "on_the_relaxed_bare_face": "each element's outermost atom lies at a depth of 0.0 Å for S and 1.6 Å for W", "hse06_gap_eV": 1.5, "r2scan_rvv10_gap_without_spin_orbit_coupling_eV": 1.11, "spin_orbit_coupling_included": true, "bare_ionisation_energy_eV": 5.45, "bare_electron_affinity_eV": 3.95}, "film": {"formula": "Ta2O5", "space_group": "C2/c", "lattice_lengths_A": [12.798, 4.838, 5.511], "face": "(100)", "cells_in_the_ending": 1, "outer_planes_before_relaxing": "O₂, Ta₂ at 0.8 Å, O₂ at 1.2 Å, O₂ at 2.5 Å", "on_the_relaxed_bare_face": "each element's outermost atom lies at a depth of 0.0 Å for O and 0.8 Å for Ta", "note": "The lattice lengths are the unstrained crystal's, and the bare levels the strained film's.", "hse06_gap_eV": 4.69, "r2scan_rvv10_gap_without_spin_orbit_coupling_eV": 3.68, "spin_orbit_coupling_included": true, "bare_ionisation_energy_eV": 8.86, "bare_electron_affinity_eV": 4.17}, "fit": "2 cells of Ta₂O₅(100) on 6 of WS₂(0001), with [001] along [1-100], in 52.1 Å² and 156 atoms; the film is strained by −0.4% and −1.8% in the plane and +1.0% along its normal", "values": {"valence_offset_eV": -3.28, "conduction_offset_eV": -0.1, "work_of_separation_J_per_m2": 0.38, "shortest_distance_across_A": 2.96, "interface_dipole_eV": 0.13, "alignment": "between types I and II, as the two conduction edges are nearly level"}, "standard_errors": {}, "definitions": {"valence_offset_eV": "The film's valence edge less the substrate's.", "conduction_offset_eV": "The film's conduction edge less the substrate's.", "work_of_separation_J_per_m2": "The energy to part the interface into two relaxed slabs, with the film still strained.", "shortest_distance_across_A": "The shortest distance between an atom of the substrate and one of the film.", "interface_dipole_eV": "How far joining raises the film's levels against the substrate's, from where a common vacuum level puts them."}, "search": ["the learned potential PET-MAD, with D3's dispersion, relaxed 32 placings, and has a work of separation of 0.45 J/m² for this one", "WS₂ ends, before relaxing and in one cell of its face, in S, W at 1.6 Å", "Ta₂O₅ ends, before relaxing and in one cell of its face, in O₂, Ta₂ at 0.8 Å, O₂ at 1.2 Å, O₂ at 2.5 Å"], "other_endings": [], "bonding": "shortest distance across 2.96 Å (O–S, the film's atom first); contacts within 1.17 times their covalent radii and 0.7 Å of both atoms' shortest: none", "structure": {"cell_A": [[0.0, 5.486, 0.0], [-9.502, 0.0, 0.0], [0.0, 0.0, 56.0]], "symbols": "S W S S W S S W S S W S S W S S W S S W S S W S S W S S W S S W S S W S S W S S W S S W S S W S S W S S W S S W S S W S S W S S W S S W S S W S O O Ta Ta O O O O O O Ta Ta O O O O Ta Ta O O O O O O Ta Ta O O O O Ta Ta O O O O O O Ta Ta O O O O Ta Ta O O O O O O Ta Ta O O O O Ta Ta O O O O O O Ta Ta O O O O Ta Ta O O O O O O Ta Ta O O", "substrate_atoms": 72, "positions_from_the_learned_potential_A": [[-4.75, 0.91, 7.03], [-6.34, 1.83, 8.59], [-4.75, 0.91, 10.15], [-6.33, 1.83, 13.21], [-4.75, 0.91, 14.77], [-6.33, 1.83, 16.33], [-4.75, 0.91, 19.42], [-6.33, 1.83, 20.98], [-4.75, 0.91, 22.54], [-6.33, 0.01, 25.54], [-4.75, 4.58, 27.1], [-6.32, 0.02, 28.68], [-6.33, 3.66, 7.03], [-7.92, 4.57, 8.59], [-6.33, 3.66, 10.15], [-7.92, 4.57, 13.21], [-6.33, 3.66, 14.77], [-7.92, 4.57, 16.33], [-6.33, 3.66, 19.42], [-7.92, 4.57, 20.98], [-6.33, 3.66, 22.54], [-7.92, 2.76, 25.55], [-6.33, 1.84, 27.1], [-7.9, 2.76, 28.66], [-1.58, 0.91, 7.03], [-3.17, 1.83, 8.59], [-1.58, 0.91, 10.15], [-3.17, 1.83, 13.21], [-1.58, 0.91, 14.77], [-3.17, 1.83, 16.33], [-1.58, 0.91, 19.42], [-3.17, 1.83, 20.98], [-1.58, 0.91, 22.54], [-3.16, 0.01, 25.54], [-1.58, 4.58, 27.1], [-3.16, 0.01, 28.65], [-3.17, 3.66, 7.03], [-4.75, 4.57, 8.59], [-3.17, 3.66, 10.15], [-4.75, 4.57, 13.21], [-3.17, 3.66, 14.77], [-4.75, 4.57, 16.33], [-3.17, 3.66, 19.42], [-4.75, 4.57, 20.98], [-3.17, 3.66, 22.54], [-4.75, 2.76, 25.54], [-3.17, 1.84, 27.1], [-4.75, 2.75, 28.65], [-7.92, 0.91, 7.03], [-0.0, 1.83, 8.59], [-7.92, 0.91, 10.15], [-0.0, 1.83, 13.21], [-7.92, 0.91, 14.77], [-0.0, 1.83, 16.33], [-7.92, 0.91, 19.42], [-0.0, 1.83, 20.98], [-7.92, 0.91, 22.54], [-9.49, 0.02, 25.55], [-7.91, 4.59, 27.11], [-0.01, 0.02, 28.66], [-9.5, 3.66, 7.03], [-1.58, 4.57, 8.59], [-9.5, 3.66, 10.15], [-1.58, 4.57, 13.21], [-0.0, 3.66, 14.77], [-1.58, 4.57, 16.33], [-0.0, 3.66, 19.42], [-1.58, 4.57, 20.98], [-0.0, 3.66, 22.54], [-1.58, 2.75, 25.54], [-9.5, 1.85, 27.11], [-1.59, 2.76, 28.68], [-8.88, 3.71, 48.97], [-3.75, 0.97, 48.97], [-0.23, 2.19, 48.13], [-2.89, 4.93, 48.13], [-1.38, 0.62, 48.09], [-1.75, 3.36, 48.09], [-3.49, 5.05, 46.34], [-9.14, 2.31, 46.34], [-1.85, 1.46, 45.01], [-1.26, 4.2, 45.01], [-2.77, 5.4, 44.61], [-0.35, 2.65, 44.61], [-3.59, 3.62, 43.78], [-9.03, 0.87, 43.78], [-1.91, 5.31, 42.67], [-1.21, 2.56, 42.67], [-2.73, 3.54, 41.84], [-0.38, 0.8, 41.84], [-3.61, 1.96, 41.45], [-9.01, 4.7, 41.45], [-1.07, 1.13, 40.09], [-2.05, 3.88, 40.09], [-9.0, 3.05, 38.74], [-3.62, 0.31, 38.73], [-0.39, 1.47, 38.34], [-2.73, 4.21, 38.35], [-1.21, 5.19, 37.51], [-1.91, 2.45, 37.51], [-9.04, 1.39, 36.4], [-3.58, 4.14, 36.4], [-0.36, 5.09, 35.59], [-2.76, 2.34, 35.59], [-1.26, 3.54, 35.18], [-1.86, 0.8, 35.17], [-3.48, 2.72, 33.85], [-9.14, 5.45, 33.85], [-1.77, 4.41, 32.09], [-1.36, 1.66, 32.13], [-2.88, 2.83, 32.08], [-0.24, 0.09, 32.08], [-3.74, 1.31, 31.23], [-8.9, 4.02, 31.25], [-4.13, 3.71, 48.97], [-8.5, 0.97, 48.97], [-4.98, 2.19, 48.13], [-7.64, 4.93, 48.13], [-6.13, 0.62, 48.09], [-6.51, 3.36, 48.09], [-8.24, 5.05, 46.34], [-4.38, 2.31, 46.34], [-6.6, 1.46, 45.01], [-6.02, 4.2, 45.01], [-7.52, 5.4, 44.61], [-5.1, 2.65, 44.61], [-8.34, 3.62, 43.78], [-4.28, 0.87, 43.78], [-6.66, 5.31, 42.67], [-5.96, 2.56, 42.67], [-7.49, 3.54, 41.84], [-5.13, 0.8, 41.84], [-8.36, 1.96, 41.45], [-4.26, 4.7, 41.45], [-5.82, 1.13, 40.09], [-6.8, 3.88, 40.09], [-4.25, 3.05, 38.74], [-8.37, 0.31, 38.73], [-5.14, 1.47, 38.34], [-7.48, 4.21, 38.35], [-5.96, 5.19, 37.51], [-6.66, 2.45, 37.51], [-4.29, 1.39, 36.4], [-8.34, 4.13, 36.41], [-5.11, 5.09, 35.59], [-7.51, 2.34, 35.59], [-6.01, 3.54, 35.17], [-6.61, 0.8, 35.17], [-8.24, 2.7, 33.86], [-4.39, 5.46, 33.85], [-6.52, 4.41, 32.12], [-6.11, 1.67, 32.1], [-7.64, 2.83, 32.08], [-5.0, 0.09, 32.08], [-8.48, 1.28, 31.25], [-4.14, 4.05, 31.23]], "relaxed_positions_A": [[-4.75, 0.91, 7.03], [-6.34, 1.83, 8.59], [-4.75, 0.91, 10.15], [-6.33, 1.83, 13.21], [-4.75, 0.91, 14.77], [-6.33, 1.83, 16.33], [-4.75, 0.91, 19.42], [-6.33, 1.83, 20.98], [-4.75, 0.91, 22.54], [-6.34, -0.0, 25.63], [-4.75, 4.57, 27.18], [-6.32, 0.01, 28.77], [-6.33, 3.66, 7.03], [-7.92, 4.57, 8.59], [-6.33, 3.66, 10.15], [-7.92, 4.57, 13.21], [-6.33, 3.66, 14.77], [-7.92, 4.57, 16.33], [-6.33, 3.66, 19.42], [-7.92, 4.57, 20.98], [-6.33, 3.66, 22.54], [-7.93, 2.75, 25.64], [-6.33, 1.83, 27.18], [-7.9, 2.75, 28.75], [-1.58, 0.91, 7.03], [-3.17, 1.83, 8.59], [-1.58, 0.91, 10.15], [-3.17, 1.83, 13.21], [-1.58, 0.91, 14.77], [-3.17, 1.83, 16.33], [-1.58, 0.91, 19.42], [-3.17, 1.83, 20.98], [-1.58, 0.91, 22.54], [-3.17, -0.0, 25.62], [-1.59, 4.57, 27.18], [-3.16, -0.0, 28.74], [-3.17, 3.66, 7.03], [-4.75, 4.57, 8.59], [-3.17, 3.66, 10.15], [-4.75, 4.57, 13.21], [-3.17, 3.66, 14.77], [-4.75, 4.57, 16.33], [-3.17, 3.66, 19.42], [-4.75, 4.57, 20.98], [-3.17, 3.66, 22.54], [-4.75, 2.74, 25.62], [-3.17, 1.83, 27.18], [-4.76, 2.74, 28.74], [-7.92, 0.91, 7.03], [-0.0, 1.83, 8.59], [-7.92, 0.91, 10.15], [0.0, 1.83, 13.21], [-7.92, 0.91, 14.77], [0.0, 1.83, 16.33], [-7.92, 0.91, 19.42], [0.0, 1.83, 20.98], [-7.92, 0.91, 22.54], [-9.5, 0.01, 25.64], [-7.92, 4.58, 27.21], [-0.03, 0.0, 28.76], [-9.5, 3.66, 7.03], [-1.58, 4.57, 8.59], [-9.5, 3.66, 10.15], [-1.58, 4.57, 13.21], [0.0, 3.66, 14.77], [-1.58, 4.57, 16.33], [0.0, 3.66, 19.42], [-1.58, 4.57, 20.98], [0.0, 3.66, 22.54], [-1.58, 2.74, 25.64], [-9.51, 1.84, 27.21], [-1.6, 2.75, 28.77], [-8.88, 3.71, 49.06], [-3.76, 0.96, 49.06], [-0.24, 2.19, 48.22], [-2.9, 4.93, 48.22], [-1.38, 0.62, 48.18], [-1.76, 3.36, 48.18], [-3.49, 5.04, 46.43], [-9.14, 2.31, 46.43], [-1.86, 1.45, 45.1], [-1.27, 4.2, 45.1], [-2.77, 5.39, 44.7], [-0.35, 2.65, 44.7], [-3.59, 3.61, 43.87], [-9.04, 0.87, 43.87], [-1.91, 5.3, 42.76], [-1.21, 2.56, 42.76], [-2.74, 3.54, 41.93], [-0.39, 0.8, 41.93], [-3.62, 1.96, 41.54], [-9.01, 4.7, 41.54], [-1.08, 1.13, 40.18], [-2.05, 3.88, 40.18], [-9.01, 3.04, 38.83], [-3.62, 0.3, 38.82], [-0.39, 1.47, 38.43], [-2.74, 4.21, 38.44], [-1.21, 5.19, 37.6], [-1.91, 2.45, 37.6], [-9.04, 1.4, 36.5], [-3.59, 4.14, 36.5], [-0.35, 5.11, 35.67], [-2.77, 2.37, 35.66], [-1.27, 3.56, 35.27], [-1.86, 0.82, 35.27], [-3.49, 2.72, 33.93], [-9.14, 5.45, 33.94], [-1.77, 4.42, 32.19], [-1.36, 1.67, 32.26], [-2.88, 2.84, 32.15], [-0.24, 0.1, 32.16], [-3.72, 1.3, 31.34], [-8.91, 4.01, 31.35], [-4.13, 3.71, 49.06], [-8.51, 0.96, 49.06], [-4.99, 2.19, 48.22], [-7.65, 4.93, 48.22], [-6.13, 0.62, 48.18], [-6.51, 3.36, 48.18], [-8.24, 5.04, 46.43], [-4.39, 2.31, 46.43], [-6.61, 1.45, 45.1], [-6.02, 4.2, 45.1], [-7.52, 5.39, 44.7], [-5.1, 2.65, 44.7], [-8.34, 3.61, 43.87], [-4.29, 0.87, 43.87], [-6.66, 5.3, 42.76], [-5.97, 2.56, 42.76], [-7.49, 3.54, 41.93], [-5.14, 0.8, 41.93], [-8.37, 1.96, 41.54], [-4.26, 4.7, 41.54], [-5.83, 1.13, 40.18], [-6.8, 3.88, 40.18], [-4.26, 3.04, 38.83], [-8.37, 0.3, 38.82], [-5.14, 1.47, 38.43], [-7.49, 4.21, 38.44], [-5.96, 5.19, 37.6], [-6.66, 2.45, 37.6], [-4.29, 1.4, 36.5], [-8.34, 4.14, 36.5], [-5.1, 5.11, 35.66], [-7.52, 2.37, 35.67], [-6.02, 3.56, 35.27], [-6.61, 0.81, 35.27], [-8.25, 2.7, 33.94], [-4.38, 5.47, 33.94], [-6.52, 4.41, 32.26], [-6.11, 1.68, 32.19], [-7.64, 2.84, 32.16], [-5.0, 0.1, 32.16], [-8.47, 1.27, 31.35], [-4.16, 4.04, 31.34]], "largest_force_eV_per_A": 0.048}, "notes_on_the_results": {"warnings": ["The joined cell has rearranged, moving an atom of S in WS₂ by 1.8 Å, and another search could end elsewhere.", "Alone, the slab of WS₂ has rearranged, moving an atom of S by 1.8 Å, much as in the joined cell. Its bare levels are that slab's, and the work is measured against it."]}, "run_times": ["structure search with the learned potential PET-MAD and D3 (156 atoms): 347 s on 16 vCPUs (AMD EPYC).", "r²SCAN+rVV10 potentials and edges of a bulk crystal in our DFT code, 2 runs (6 to 14 atoms): 7 to 9 s each on 16 vCPUs (AMD EPYC, Intel Xeon).", "HSE06 band edges of a bulk crystal in our DFT code, 2 runs (6 to 14 atoms): 10 s each on 16 vCPUs (AMD EPYC).", "r²SCAN+rVV10 relaxation of a slab in our DFT code, 3 runs (72 to 156 atoms): 57 to 517 s each on 16 vCPUs (AMD EPYC).", "r²SCAN+rVV10 single point of a slab in our DFT code, 3 runs (72 to 156 atoms): 28 to 101 s each on 16 vCPUs (AMD EPYC)."]}